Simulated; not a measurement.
{"formula": "Fr2LiGdCl6", "space_group": "Fm-3m", "property": "effective masses", "method": {"name": "r²SCAN+rVV10 without spin–orbit coupling or phonons, as the bare bands' conductivity masses, averaged over each edge's carriers at 300 K", "program": "The DFT code and BoltzTraP2 26.3.1", "known_error": "We have no test on magnets or on bands as narrow as its electrons', whose masses depend strongly on the functional, and whose real carriers often hop as small polarons."}, "notes": ["The distance to the next band is the least at one k-point, among the states within 0.1 eV of the edge.", "A density-of-states mass is that of one band with both spins which would hold as many carriers.", "Spin–orbit coupling on its heavy atoms can change the masses markedly.", "Spin–orbit coupling splits a degenerate valence top, and in our tests on nine cubic crystals made the holes' density-of-states mass 1.8 times lighter.", "The moments are held in their order, which a real crystal may have lost at 300 K. Another order, even of nearly the same energy, can halve or double a heavy mass.", "Values are capped at 50 mₑ. A heavier mass is only rough, and the interpolation's noise can make it far too light.", "The remaining notes are on the crystal's structure and ground state.", "Nearly all the compounds of Fr from which the hull is built are copies of like elements' compounds, so a missing competing phase is likelier than usual.", "The gap of a halide in r²SCAN+rVV10 is typically 25 to 35% too narrow, by our tests.", "With spin–orbit coupling a gap in r²SCAN+rVV10 is usually too narrow, so it needn't be nearer the real one than the gap without.", "r²SCAN+rVV10 can choose the wrong magnetic order, or give one to a crystal that really has none."], "caution": "Some of these results are doubtful; see the notes after them.", "structure": {"cell": {"a": 10.509}, "sites": [["Fr", "8c", 0.25, 0.25, 0.25], ["Li", "4a", 0, 0, 0], ["Gd", "4b", 0.5, 0.5, 0.5], ["Cl", "24e", 0.2468, 0, 0]], "relaxed_in": "r²SCAN+rVV10", "starting_structure": "a guess, made by putting other elements into another crystal's structure, with its cell estimated from like compounds, by learned potentials and a fit to DFT's volumes"}, "values": {"electron_mass_mₑ": "over 50", "electron_density_of_states_mass_mₑ": 27, "effective_density_of_conduction_states_at_300_K_per_cm3": 3.5e+21, "conduction_bottom_at": "Γ", "distance_to_the_next_conduction_band_of_its_spin_eV": 0.06, "distance_to_the_conduction_bottom_of_the_other_spin_eV": 1.0, "hole_mass_mₑ": 2.4, "hole_density_of_states_mass_mₑ": 9.0, "effective_density_of_valence_states_at_300_K_per_cm3": 6.7e+20, "valence_top_at": "Γ", "distance_to_the_next_valence_band_of_its_spin_eV": 0.0, "distance_to_the_valence_top_of_the_other_spin_eV": 0.0}, "ground_state": {"method": "r²SCAN+rVV10", "program": "dft", "energy_above_hull_meV_per_atom": 0, "magnetic_order": "ferromagnetic", "kind_of_order_is_decided_in_this_method": false}, "notes_on_the_results": {"notes": ["Electrons, whose edge lies at Γ: 1600 mₑ in all directions. Their density-of-states mass, that of one band with both spins which would hold as many carriers as all their valleys do, is 26.9 mₑ. At the edge's own wavevector, the next band of its spin lies 0.08 eV higher. Among the states within 0.1 eV of the edge, that vertical distance falls to about 0.06 eV. The other spin's edge lies about 1.00 eV higher.", "Three bands of one spin meet at the valence top, to within 5 meV.", "HSE06 puts the conduction bottom in the other spin, so the electrons' masses may differ from these.", "The conduction bottom is probably gadolinium's empty 4f level, as it chiefly was in 161 of the 162 similar crystals with such heavy electrons whose edges we analysed. The electrons' masses then depend strongly on where that level falls, and in one repeat a second code's was nearly three times as heavy.", "The remaining notes are on the crystal's structure and ground state.", "The magnetic order is undecided, since the lowest states are too close to rank with confidence. The spins lie 7.4 Å or more apart and hardly couple, so they would be paramagnetic at all but the lowest temperatures."]}, "run_times": {"this_property": ["r²SCAN+rVV10 single point with band energies, 6 runs (10 atoms, 128 k-points, spin-polarised): from 15 s (bands at 16 k-points) to 49 s (bands at 320 k-points) on 16 vCPUs, summing to 3.2 min.", "r²SCAN+rVV10 single point with band energies (10 atoms, 128 k-points, bands at 1 k-point, spin-polarised): 34 s on 4 vCPUs (AMD EPYC).", "BoltzTraP2, band interpolation and Boltzmann transport (10 atoms, 19 bands, 348 irreducible k-points): 19 s on 4 vCPUs (AMD EPYC).", "Together these used 55 vCPU-minutes."]}}